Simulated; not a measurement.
{"series": "Sb in conducting borides, oxides and phosphides, between the sites", "what_changes": "the host", "about": "These values are gathered from the members' own records, and the series may have further members that aren't given here. A pair of members is compared in the methods that have both. The methods disagree on it if two put it in opposite orders, each by more than any stated margin, and it's otherwise too close to tell if one is within that margin. Signs are counted likewise. A percentage is null where the mean size is within the margin. Agreement between methods doesn't show that they're right.", "quantities": [{"quantity": "the solution energy from the guest's element, in eV", "methods_and_checks": [{"for": ["TiB₂", "ZrB₂", "NbB₂", "MoP", "HfB₂", "TaB₂", "IrO₂"], "about": "Calculated in the DFT code at 0 K, at r²SCAN's structures, which began from a learned potential's search. The other methods are single points. These solution energies haven't been checked against measurements."}, {"for": ["RuO₂"], "about": "The other methods are single points. These solution energies haven't been checked against measurements."}], "members": [{"member": "TiB₂", "note": "In its lowest form the guest has taken a host atom's site, and pushed that atom out. Its own record lists a doubt.", "r²SCAN": 14.84, "PBEsol": 14.25, "RPBE": 14.21, "optB86b-vdW": 14.27}, {"member": "ZrB₂", "note": "In its lowest form the guest has taken a host atom's site, and pushed that atom out. Its own record lists a doubt.", "r²SCAN": 12.76, "PBEsol": 12.6, "RPBE": 12.46, "optB86b-vdW": 12.5}, {"member": "NbB₂", "note": "In its lowest form the guest has taken a host atom's site, and pushed that atom out. Its own record lists a doubt.", "r²SCAN": 13.83, "PBEsol": 13.82, "RPBE": 13.41, "optB86b-vdW": 13.5}, {"member": "MoP", "note": "In its lowest form the guest has taken a host atom's site, and pushed that atom out.", "r²SCAN": 7.72, "PBEsol": 7.52, "RPBE": 7.34, "optB86b-vdW": 7.48}, {"member": "RuO₂"}, {"member": "HfB₂", "note": "In its lowest form the guest has taken a host atom's site, and pushed that atom out. Its own record lists a doubt.", "r²SCAN": 14.91, "PBEsol": 14.53, "RPBE": 14.27, "optB86b-vdW": 14.41}, {"member": "TaB₂", "note": "Its own record lists a doubt.", "r²SCAN": 14.41, "PBEsol": 14.38, "RPBE": 13.65, "optB86b-vdW": 13.94}, {"member": "IrO₂", "note": "In its lowest form the guest has taken a host atom's site, and pushed that atom out.", "r²SCAN": 4.93, "PBEsol": 5.32, "RPBE": 5.24, "optB86b-vdW": 5.14}]}, {"quantity": "the migration barrier as an interstitial, along the easiest direction, in eV", "methods_and_checks": [{"for": ["TiB₂", "ZrB₂", "NbB₂", "MoP", "HfB₂", "TaB₂", "IrO₂"], "about": "Calculated in the DFT code at 0 K, at r²SCAN's structures, which began from a learned potential's search. The other methods are single points. Interstitials' barriers in compounds haven't been checked against measurements."}, {"for": ["RuO₂"], "about": "The other methods are single points. Interstitials' barriers in compounds haven't been checked against measurements."}], "members": [{"member": "TiB₂", "note": "In its lowest form the guest has taken a host atom's site, and pushed that atom out. Its own record lists a doubt.", "r²SCAN": 3.52, "PBEsol": 3.46, "RPBE": 3.32, "optB86b-vdW": 3.42}, {"member": "ZrB₂", "note": "In its lowest form the guest has taken a host atom's site, and pushed that atom out. Its own record lists a doubt.", "r²SCAN": 3.3, "PBEsol": 3.38, "RPBE": 3.07, "optB86b-vdW": 3.28}, {"member": "NbB₂", "note": "In its lowest form the guest has taken a host atom's site, and pushed that atom out. Its own record lists a doubt.", "r²SCAN": 1.98, "PBEsol": 2.02, "RPBE": 1.8, "optB86b-vdW": 1.91}, {"member": "MoP", "note": "In its lowest form the guest has taken a host atom's site, and pushed that atom out.", "r²SCAN": 3.95, "PBEsol": 3.96, "RPBE": 3.68, "optB86b-vdW": 3.81}, {"member": "RuO₂"}, {"member": "HfB₂", "note": "In its lowest form the guest has taken a host atom's site, and pushed that atom out. Its own record lists a doubt.", "r²SCAN": 2.89, "PBEsol": 2.99, "RPBE": 2.64, "optB86b-vdW": 2.86}, {"member": "TaB₂", "note": "Its own record lists a doubt.", "r²SCAN": 1.96, "PBEsol": 1.95, "RPBE": 1.92, "optB86b-vdW": 1.86}, {"member": "IrO₂", "note": "In its lowest form the guest has taken a host atom's site, and pushed that atom out. Its own record lists a doubt.", "r²SCAN": 1.17, "PBEsol": 0.52, "RPBE": 0.54, "optB86b-vdW": 0.57}]}]}